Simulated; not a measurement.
{"property": "nucleation of a metal on a surface: a small cluster, flat against heaped", "metal": "Cu", "atoms": 4, "substrate": "TiN(111), with a full layer of NH in the places of the next N", "series": ["Cu clusters on TiN(111), with a full layer of NH in the places of the next N, by the number of atoms", "Clusters of 4 atoms on TiN(111), with a full layer of NH in the places of the next N, by the metal", "Clusters of 4 Cu atoms, by the substrate"], "slab": "The slab was cut from the bulk crystal, with 7 atomic layers, of which 4 are Ti. The lowest 3 are held at the bulk's places. A held layer of O covers its back. Its cell has 120 atoms. The full, ordered layer is an idealised ending.", "method": "Plane-wave PAW DFT, with a dipole correction, a 3×3 k-mesh and 0.15 eV of Gaussian smearing, from which the energies are extrapolated to none. r²SCAN+rVV10 (cutoff 570 eV) chose the structures. RPBE (510 eV) and PBEsol (510 eV) relaxed those again wherever they give a value, with no wider search. All are on r²SCAN+rVV10's lattice. In the DFT code each final energy had a search for lower electronic states with collinear spins, which doesn't try every magnetic order. There is no spin–orbit, zero-point or thermal term, and no vibrations were calculated. The free atom is in each method's lowest state, which needn't be the real atom's.", "search": "The learned potentials PET-MAD-S v1.6.0 and PET-OMat-S v1.0.0 (with D3) and a third one relaxed 522 random, grown and altered starts, some of them as deep as the lone adatom, and any that split or came within 4.3 Å of its periodic image was dropped. r²SCAN+rVV10 at 450 eV on a 2×2 k-mesh shifted off Γ began to relax 35 of their low structures, and went on with 20, of which 7 had the full settings. A potential also chose some of the relaxations' steps, but every structure here ends on DFT's own forces (at most 0.06 eV/Å, or 0.08 in the other relaxed methods).", "definitions": "A cluster is heaped if an atom sits on top of others, or stands over 1.2 Å above one and clearly further from the slab, so an upright one counts. Any other is called flat, and can be tilted, puckered or even three-dimensional. Either may be a saddle. One under which a bond of the slab has parted counts apart, as reacted. Reactions, alloying and defects weren't searched for. But for their difference, the energies are of the lower of flat and heaped, and a positive binding is a gain.", "known_errors": "This method missed our own marks against measurements. In r²SCAN+rVV10, dimers' binding on metals had a median error of 47% (0.09 eV; always guessing the measured median gives 34%), too strong in 6 of 14, with the right sign in 10 of 11 changes over 0.1 eV. Lone atoms' binding, nearly all on metals, had a median error of 26% (0.53 eV; always guessing the measured median gives 15%), too strong in 21 of 26, with the right sign in 48 of 62 changes over 0.1 eV. Whether the flat cluster of six is the lower gave the observed wetting in 50 of 59 pairs, and wrongly said 'wets' in 9 and 'does not wet' in 0, while guessing that metals alone are wetted gets 50. No nitride, silica or passivated face was among these. A search of twice the effort from another seed, on 25 random pairs of this sort, ended over 0.1 eV lower for 8 of 129 structures and as much higher for 1 (by at most 1.2 eV, or 11% of that one's binding against free atoms). It found 6 forms that the first hadn't, and missed 3. With a denser mesh (and a metal one layer thicker) or a wider sheet, the binding per atom of 12 clusters of four against free atoms moved by at most 0.09 eV (2%). Heaped less flat moved by at most 0.11 eV (10% of its mean size), but for one case whose new search missed the lowest heap, by 2.0 eV.", "doubts": ["Some of these results are doubtful; see the notes after them."], "energies_eV": {"heaped less flat, for the whole cluster (positive if flat is lower)": {"r²SCAN+rVV10": -1.43, "RPBE": -1.96, "PBEsol": -0.84}, "binding per atom, against lone adatoms": {"r²SCAN+rVV10": 0.33, "RPBE": 0.45, "PBEsol": 0.14}, "binding of the last atom, against a lone adatom": {"r²SCAN+rVV10": 0.29, "PBEsol": 0.16}, "energy per atom over the bulk metal": {"r²SCAN+rVV10": 1.73, "RPBE": 1.56, "PBEsol": 1.57}, "binding per atom, against free atoms": {"r²SCAN+rVV10": 2.41, "RPBE": 1.48, "PBEsol": 2.5}, "binding against two clusters, of 2 and 2 atoms": {"r²SCAN+rVV10": 1.13, "RPBE": 0.4, "PBEsol": 0.41}}, "agreement_on_the_sign": {"heaped less flat, for the whole cluster (positive if flat is lower)": "all 3 methods agree", "binding per atom, against lone adatoms": "all 3 methods agree"}, "reacted_over_the_lowest_intact_in_r²SCAN+rVV10_eV": -0.95, "structures_in_r²SCAN+rVV10": {"surface_cell_ang": [[10.35, 0.0], [-5.17, 8.96]], "flat": {"shape": "planar", "raised_atoms": 0, "distances_between_neighbours_ang": [2.48, 2.53, 2.56, 3.1], "each_atom's_nearest_in_the_slab_ang": ["N 1.93, N 1.95, N 2.11", "N 1.91, N 1.92, N 2.18", "N 1.90, N 1.91", "N 1.91, N 1.95, N 1.98"], "heights_over_the_clean_slab's_highest_atom_but_H_ang": [0.92, 0.89, 0.91, 0.91], "largest_move_of_a_slab_atom_but_H_ang": 0.51, "bader_charge_e": 2.0, "atoms'_Hirshfeld_moments_muB": [0.0, 0.0, 0.0, 0.0], "moment_of_the_cell_muB": 0.0, "work_function_eV": 2.55, "binding_within_the_cluster_lifted_off_and_frozen_eV": 4.76, "binding_of_that_frozen_cluster_to_the_slab_eV": 3.46, "distance_to_its_periodic_image_ang": 5.4, "atoms_from_its_middle_ang": ["Cu 0.53 -0.19 0.02", "Cu -1.66 1.13 -0.02", "Cu 0.50 2.34 0.00", "Cu 0.64 -3.29 0.00"], "nearest_slab_atoms_ang": ["N 1.84 1.12 -0.58", "N 1.67 -1.83 -0.67", "N -1.24 2.93 -0.54", "N -1.26 -0.66 -0.57", "N -1.14 -3.41 -0.82", "N 1.48 -4.88 -0.81", "N -3.68 1.12 -0.84", "N 1.53 4.13 -0.85", "H 1.59 -5.38 0.08", "H -1.67 -3.43 0.06", "H 1.62 4.40 0.13", "H -4.04 1.11 0.12", "H 2.44 -1.73 0.00", "H -1.65 -1.31 0.10", "H -1.60 3.63 0.11", "H 2.64 1.10 0.06", "Ti -0.20 1.11 -2.13", "Ti -0.28 -1.87 -1.99", "Ti 2.41 -3.36 -1.98", "Ti -0.23 -4.88 -1.98", "Ti -2.82 2.64 -2.00", "Ti -2.84 -0.39 -1.97", "Ti 2.42 2.63 -1.97", "Ti -0.22 4.14 -1.98", "Ti 2.43 -0.36 -2.01", "N -1.92 1.12 -3.17", "N 0.65 -3.35 -3.16", "N 0.65 2.60 -3.17", "N 0.65 -0.37 -3.17"]}, "heaped": {"shape": "three-dimensional", "raised_atoms": 1, "distances_between_neighbours_ang": [2.32, 2.37, 2.37, 2.41, 2.41, 3.11], "each_atom's_nearest_in_the_slab_ang": ["H 2.74", "N 2.03, N 2.03, H 2.33, H 2.33", "N 2.00, N 2.15, N 2.17, H 2.19, H 2.29", "N 2.00, N 2.15, N 2.17, H 2.19, H 2.29"], "heights_over_the_clean_slab's_highest_atom_but_H_ang": [3.08, 1.45, 1.24, 1.24], "largest_move_of_a_slab_atom_but_H_ang": 0.16, "bader_charge_e": 1.12, "atoms'_Hirshfeld_moments_muB": [0.0, 0.0, 0.0, 0.0], "moment_of_the_cell_muB": 0.0, "work_function_eV": 3.18, "binding_within_the_cluster_lifted_off_and_frozen_eV": 5.97, "binding_of_that_frozen_cluster_to_the_slab_eV": 3.67, "distance_to_its_periodic_image_ang": 7.8, "atoms_from_its_middle_ang": ["Cu -0.18 -0.31 1.33", "Cu 0.65 1.12 -0.30", "Cu 1.11 -1.19 -0.51", "Cu -1.58 0.37 -0.51"], "nearest_slab_atoms_ang": ["N 1.95 -2.61 -1.64", "N -3.24 0.38 -1.64", "N 2.03 0.42 -1.62", "N -0.65 1.96 -1.62", "N -0.69 -1.19 -1.73", "H -0.99 -1.70 -0.89", "H -3.84 0.37 -0.82", "H 2.25 -3.14 -0.82", "H 2.80 0.48 -0.95", "H -0.97 2.66 -0.95", "Ti 0.22 0.38 -2.83", "H 2.00 3.47 -0.74", "Ti -2.40 1.87 -2.83", "Ti 2.82 -1.14 -2.83", "Ti 0.24 -2.64 -2.85", "Ti -2.41 -1.11 -2.85", "N 1.96 3.39 -1.75"]}, "reacted": {"shape": "three-dimensional", "distances_between_neighbours_ang": [2.3, 2.4, 2.4, 2.52, 2.81, 2.81], "each_atom's_nearest_in_the_slab_ang": ["H 1.62, N 2.10, N 2.11, N 2.11", "N 2.00, N 2.10, N 2.20, H 2.25", "H 1.69", "N 2.00, N 2.10, N 2.20, H 2.25"], "heights_over_the_clean_slab's_highest_atom_but_H_ang": [1.22, 1.18, 2.95, 1.18], "slab_bonds_parted": {"H–N": 1}, "largest_move_of_a_slab_atom_but_H_ang": 0.1, "bader_charge_e": 1.5, "atoms'_Hirshfeld_moments_muB": [0.1, 0.1, 0.2, 0.1], "moment_of_the_cell_muB": 0.6, "work_function_eV": 3.52, "distance_to_its_periodic_image_ang": 7.9, "atoms_from_its_middle_ang": ["Cu -0.82 1.41 -0.41", "Cu -0.65 -1.39 -0.45", "Cu -0.06 0.11 1.32", "Cu 1.53 -0.13 -0.45"], "nearest_slab_atoms_ang": ["H -0.91 1.57 1.19", "N 0.00 -0.01 -1.73", "N 0.03 -3.04 -1.57", "N 2.62 -1.55 -1.57", "N -2.58 1.47 -1.57", "N 0.02 2.97 -1.57", "N 2.61 1.45 -1.54", "N -2.56 -1.53 -1.54", "H 0.30 -3.43 -0.66", "H 2.82 -1.97 -0.66", "H -3.07 1.49 -0.68", "H 0.24 3.40 -0.68", "H 2.82 1.83 -0.62", "H -3.00 -1.53 -0.62", "Ti 0.89 -1.55 -2.72", "Ti 0.88 1.46 -2.67", "Ti -1.70 -0.03 -2.67", "Ti -1.71 2.96 -2.69", "Ti 3.47 -0.04 -2.67", "Ti -1.70 -3.03 -2.67"]}}, "lone_adatom": {"binding_against_the_free_atom_eV": {"r²SCAN+rVV10": 2.08, "RPBE": 1.03, "PBEsol": 2.36}, "in_r²SCAN+rVV10": {"each_atom's_nearest_in_the_slab_ang": ["N 1.94, N 1.94, N 1.94"], "heights_over_the_clean_slab's_highest_atom_but_H_ang": [0.87], "largest_move_of_a_slab_atom_but_H_ang": 0.11, "bader_charge_e": 0.58, "atoms'_Hirshfeld_moments_muB": [0.0], "moment_of_the_cell_muB": 0.0, "work_function_eV": 2.42}}, "free_atom's_unpaired_electrons": {"r²SCAN+rVV10": 1.0, "RPBE": 1.0, "PBEsol": 1.0}, "bulk_metal_cohesive_energy_eV": {"r²SCAN+rVV10": 4.14, "RPBE": 3.04, "PBEsol": 4.08}, "clean_slab_in_r²SCAN+rVV10": {"work_function_eV": 2.51}, "other_runs": "Those of the lone adatom, the clean slab and the other references are in this pair's record of two atoms, and each smaller cluster's in its own.", "notes_on_the_results": {"doubts": ["The lone adatom is only metastable. A separate search found one that stretches or opens a bond of the surface, and is more strongly bound by 0.40 eV in r²SCAN+rVV10 (16% of its binding) and 0.56 eV in RPBE (35% of its binding).", "No energy in RPBE is given that would use r²SCAN+rVV10's flat cluster of 3. ", "With 4 Cu a reacted structure lies lower in r²SCAN+rVV10, so the intact ones that the energies use are only metastable."]}, "run_times": ["relaxations with a learned potential, and not DFT, 4 runs (124 atoms): 1 to 24 s each on one shared H100.", "search for a cluster's structures on the learned potential PET-MAD-S v1.6.0 (124 atoms): 876 s on 8 vCPUs (AMD EPYC).", "search for a cluster's structures on the learned potential PET-OMat-S v1.0.0 (124 atoms): 908 s on 8 vCPUs (AMD EPYC).", "r²SCAN+rVV10 points of a first look at a cluster (first steps chosen on PET-MAD-S v1.6.0, corrected to them), in the DFT code, 9 runs (124 atoms): 102 to 336 s each on 8 vCPUs (AMD EPYC, Intel Xeon).", "r²SCAN+rVV10 points of a first look at a cluster (first steps chosen on PET-OMat-S v1.0.0, corrected to them), in the DFT code, 12 runs (124 atoms): 97 to 238 s each on 8 vCPUs (AMD EPYC, Intel Xeon).", "r²SCAN+rVV10 points of a first look at a cluster, in the DFT code, 4 runs (124 atoms): 126 to 190 s each on 8 vCPUs (AMD EPYC, Intel Xeon).", "r²SCAN+rVV10 points that relax a cluster (first steps chosen on PET-OMat-S v1.0.0, corrected to them), in the DFT code, 6 runs (124 atoms): 130 to 695 s each on 8 vCPUs (AMD EPYC, Intel Xeon).", "r²SCAN+rVV10 points that relax a cluster (first steps chosen on PET-MAD-S v1.6.0, corrected to them), in the DFT code, 2 runs (124 atoms): 192 to 585 s each on 8 vCPUs (AMD EPYC).", "r²SCAN+rVV10 points that relax a cluster, with the search for lower states (first steps chosen on PET-OMat-S v1.0.0, corrected to them), in the DFT code, 2 runs (124 atoms): 495 to 2,378 s each on 32 vCPUs (AMD EPYC).", "r²SCAN+rVV10 points that relax a cluster, with the search for lower states, in the DFT code, 2 runs (124 atoms): 423 to 475 s each on 32 vCPUs (AMD EPYC).", "search for a cluster's structures at the lone adatom's depth, on the learned potential PET-MAD-S v1.6.0, 2 runs (124 atoms): 129 to 161 s each on 16 vCPUs (Intel Xeon).", "search for a cluster's structures at the lone adatom's depth, on the learned potential PET-OMat-S v1.0.0, 2 runs (124 atoms): 128 to 180 s each on 16 vCPUs (AMD EPYC, Intel Xeon).", "r²SCAN+rVV10 points that relax a cluster, with the search for lower states (first steps chosen on PET-MAD-S v1.6.0, corrected to them), in the DFT code, 3 runs (124 atoms): 620 to 1,941 s each on 32 vCPUs (AMD EPYC, Intel Xeon).", "r²SCAN+rVV10 points of a first look at a cluster (first steps chosen on PET-MAD-S v1.6.0, corrected to them), in the DFT code, 4 runs (124 atoms): 23 to 35 s each on one H100.", "r²SCAN+rVV10 points of a first look at a cluster (first steps chosen on PET-OMat-S v1.0.0, corrected to them), in the DFT code, 4 runs (124 atoms): 17 to 38 s each on one H100.", "r²SCAN+rVV10 points that relax a cluster (first steps chosen on PET-OMat-S v1.0.0, corrected to them), in the DFT code (124 atoms): 14 s on one H100.", "RPBE points that relax a cluster, with the search for lower states (first steps chosen on PET-OMat-S v1.0.0, corrected to them), in the DFT code (124 atoms): 236 s on 32 vCPUs (AMD EPYC).", "PBEsol points that relax a cluster, with the search for lower states (first steps chosen on PET-OMat-S v1.0.0, corrected to them), in the DFT code (124 atoms): 187 s on 32 vCPUs (AMD EPYC).", "r²SCAN+rVV10 single points of a cluster lifted off its slab, with the search for lower states, in the DFT code, 2 runs (4 atoms): 111 to 251 s each on 8 vCPUs (AMD EPYC, Intel Xeon).", "RPBE points that relax a cluster, with the search for lower states, in the DFT code (124 atoms): 476 s on 32 vCPUs (AMD EPYC).", "PBEsol points that relax a cluster, with the search for lower states, in the DFT code (124 atoms): 344 s on 32 vCPUs (Intel Xeon)."]}